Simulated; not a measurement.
{"formula": "ZrTa2Ir9", "space_group": "P4/mmm", "property": "plasma frequency and Fermi velocity", "method": {"name": "r²SCAN", "program": "The DFT code and BoltzTraP2 26.3.1", "known_error": "In our tests on 28 metals, its plasma frequencies missed the measured ones by 13% in the median and were mostly too high, most of all in the magnets Fe and FeSn, at 1.7 and 2.6 times the measured."}, "notes": ["BoltzTraP2 interpolated the bands from 1800 irreducible k-points. The sums over the Fermi surface are at 300 K, without spin–orbit coupling. The plasma frequency is Drude's, unscreened. All electrons are taken to have one mean free path λ, which isn't calculated. Correlations that make electrons heavier are left out."], "values": {"plasma_frequency_eV": 5.01, "rms_fermi_velocity_1e5_m_per_s": 5.84, "resistivity_times_mean_free_path_1e-16_ohm_m2": 12.6, "lowest_plasma_frequency_eV": 4.59, "highest_plasma_frequency_eV": 5.2, "resistivity_times_mean_free_path_along_best_axis_1e-16_ohm_m2": 11.7, "resistivity_times_mean_free_path_along_worst_axis_1e-16_ohm_m2": 14.9}, "structure": {"cell": {"a": 3.916, "c": 11.759}, "sites": [["Zr", "1a", 0, 0, 0], ["Ta", "2g", 0, 0, 0.3329], ["Ir", "1c", 0.5, 0.5, 0], ["Ir", "2e", 0, 0.5, 0.5], ["Ir", "2h", 0.5, 0.5, 0.3356], ["Ir", "4i", 0, 0.5, 0.1725]], "relaxed_in": "r²SCAN", "starting_structure": "a guess, made by putting other elements into another crystal's structure, and relaxing or resizing it with learned potentials"}, "ground_state": {"method": "r²SCAN", "program": "dft", "energy_above_hull_meV_per_atom": 0, "magnetic_order": "none"}, "notes_on_the_results": {"notes": ["The plasma frequency is 5.20 eV in the ab plane and 4.59 along c, with a root mean square of 5.01. On their own k-mesh, these sums have 0.42 states per eV and atom at the Fermi level.", "The resistivity times λ is 11.7 × 10⁻¹⁶ Ω m² in the ab plane and 14.9 along c, with a harmonic mean of 12.6."]}, "run_times": {"this_property": ["r²SCAN single point with band energies (12 atoms, 256 k-points, bands at 56 k-points): 23 s on 4 vCPUs (AMD EPYC).", "r²SCAN single point with band energies, 9 runs (12 atoms, 256 k-points): from 14 s (bands at 126 k-points) to 78 s (bands at 900 k-points) on 16 vCPUs, summing to 4.2 min.", "BoltzTraP2, band interpolation and Boltzmann transport, 5 runs (12 atoms, 13 bands): from 7 s (56 irreducible k-points) to 31 s (1,800 irreducible k-points) on 4 vCPUs (AMD EPYC), summing to 66 s.", "Together these used 72 vCPU-minutes."]}}